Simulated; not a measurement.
{"formula": "NaAsTeO5", "space_group": "P-1", "property": "orbital make-up of the electronic states", "method": {"name": "r²SCAN, with Löwdin's projections of the states", "program": "our DFT code", "known_error": "In our tests on 61 crystals, our DFT code and VASP agreed within 0.05 eV on a centre and 1 point on a share nine times in ten, but another choice of orbitals often changes a share by 10 to 60% of itself, and typically moves a centre by 0.1 eV, or by 0.3 for an early metal's d and 0.7 for a metal's p."}, "notes": ["Our DFT code projects the states on free atoms' orbitals, made orthogonal by Löwdin's method, and our own script averages over energy, so counts and shares are approximate.", "A shell's centre is the mean energy of the middle 80% of its filled states, over all its element's atoms, and its marks are the means around their 10% and 90% points. Its count includes its share of the bonds, so a formally empty shell has one too.", "What a shell has below the lowest energy that is counted, as in the 2s bands of N, O and F, is left out, so its count can be short.", "Energies are from the valence-band top, and states are counted down to −12 eV, or −17 for As 4s and Te 5s. A shell may have gaps between its marks, so its centre is a mean and needn't be a level. Weight in a distant band can pull a mark far out, and the centre too.", "The shares of the highest filled and the lowest empty state are means over any states that are degenerate with them. Those within 0.3 eV can differ, since a flatter band nearby can outweigh that state.", "The rest of the states lies in shells that aren't named, such as most elements' outer s, or in no orbital, as between the atoms. Most metals' empty p shells aren't projected on, so their neighbours' counts and shares take in part of that weight.", "These states are calculated without spin–orbit coupling, which would split Te 5p.", "The remaining notes are on the crystal's structure and ground state.", "The gap in r²SCAN is typically 20 to 30% too narrow, by our tests."], "structure": {"cell": {"a": 5.858, "b": 6.69, "c": 7.114, "alpha": 100.61, "beta": 108.24, "gamma": 111.82}, "sites": [["Na", "2i", 0.1716, 0.3708, 0.1419], ["As", "2i", 0.1764, 0.3618, 0.6823], ["Te", "2i", 0.3982, 0.957, 0.7562], ["O", "2i", 0.0305, 0.2049, 0.4191], ["O", "2i", 0.0479, 0.6562, 0.2206], ["O", "2i", 0.2617, 0.9158, 0.9666], ["O", "2i", 0.3909, 0.6295, 0.7033], ["O", "2i", 0.4053, 0.2788, 0.8139]], "relaxed_in": "r²SCAN", "starting_structure": "a guess, made by putting other elements into another crystal's structure, and relaxing or resizing it with learned potentials"}, "values": {"filled_shells": {"As 4s": {"electrons_per_atom": 0.5, "centre_eV": -8.59, "lower_mark_eV": -10.6, "upper_mark_eV": -5.8}, "As 4p": {"electrons_per_atom": 1.2, "centre_eV": -4.85, "lower_mark_eV": -6.8, "upper_mark_eV": -2.6}, "Te 5s": {"electrons_per_atom": 1.5, "centre_eV": -8.36, "lower_mark_eV": -11.7, "upper_mark_eV": -0.4}, "Te 5p": {"electrons_per_atom": 1.8, "centre_eV": -4.53, "lower_mark_eV": -7.6, "upper_mark_eV": -0.8}, "O 2p": {"electrons_per_atom": 5.0, "centre_eV": -2.72, "lower_mark_eV": -6.5, "upper_mark_eV": -0.9}}, "shares_within_0.3_eV_of_the_valence_band_top_percent": {"O 2p": 69, "Te 5p": 14, "Te 5s": 14, "As 4p": 1, "the rest": 3}, "shares_within_0.3_eV_of_the_conduction_band_bottom_percent": {"Te 5p": 45, "O 2p": 20, "As 4s": 12, "As 4p": 2, "Te 5s": 1, "the rest": 21}, "shares_of_the_highest_filled_state_percent": {"O 2p": 71, "Te 5s": 18, "Te 5p": 8, "the rest": 3}, "shares_of_the_lowest_empty_state_percent": {"Te 5p": 44, "O 2p": 20, "As 4s": 11, "As 4p": 2, "Te 5s": 1, "the rest": 23}}, "ground_state": {"method": "r²SCAN", "program": "our DFT code", "energy_above_hull_meV_per_atom": 0, "magnetic_order": "none"}, "run_times": {"this_property": ["Our DFT code, r²SCAN single point with density of states (16 atoms, 100 k-points, 990-point k-mesh for the density of states): 1.7 min on 16 vCPUs (Intel Xeon)."]}}